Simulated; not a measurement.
{"material": "Pnma GeS(100) on P-3m1 PtS₂(0001)", "family": "junctions of semiconductors and insulators", "design": {"substrate": "PtS2", "film": "GeS", "fit": 1}, "method": "One abrupt interface between two stoichiometric slabs in vacuum, at 0 K, with the film strained to the substrate. Indices are on the axes of each space group's standard setting. Each crystal was relaxed beforehand in r²SCAN+rVV10 in VASP. The learned potential PET-MAD ranked its faces and endings, and with D3 chose the arrangement, and but for magnetic metals and some other magnets set the film's thinning and inner displacements and each slab's far face, which DFT holds as they are. r²SCAN+rVV10 in our DFT code (PAW, 480 eV, dipole correction) relaxed up to 6 Å on each side of the interface, and the same atoms of each slab alone, for up to three pairs of endings. The values are those of the pair with the highest work of separation less the cost of its two cuts, which is the potential's less what the bare slabs gain in DFT. Band edges are those of the unstrained bulk crystals in HSE06, plus any spin–orbit shift from r²SCAN in VASP, lined up by the atoms' potentials in each slab's middle, and followed to the interface along any field there.", "check_against_measurements": {"summary": "The valence offsets were compared with published measurements on 103 pairs, whatever face was measured, and the conduction offsets on 40, many of them derived from measured gaps. They were 0.91 and 0.93 eV off (root mean square). Half of the valence offsets were within 0.38 eV, but 19 missed by over 1 eV, and the worst by 3.9 eV. Sorted afterwards, those with a face that is said to be made neutral by a partly filled plane, or with a warning of a field, did no better than predicting no change, and those with a gap of over 6 eV were about 1.2 eV off. The work and the dipole are unchecked. About a fifth of the library was added after this comparison: most of its magnets, ordered alloys and semimetals, every crystal of over 24 atoms, and those with Pr, Nd or a noble gas.", "properties": {"valence offset": {"bar": "missed, with a mean error in a change of 0.92 eV, against a bar of 0.35 and 1.76 for predicting no change", "least_change_taken_as_resolved": "0.95 eV"}, "conduction offset": {"bar": "missed, with a mean error in a change of 0.70 eV, against a bar of 0.35 and 1.42 for predicting no change", "least_change_taken_as_resolved": "0.95 eV"}}}, "warnings": ["Nothing tests how far the two crystals would react in time, or whether this interface could be grown. Other faces, endings or oxygen contents can give very different values."], "substrate": {"formula": "PtS2", "space_group": "P-3m1", "lattice_lengths_A": [3.556, 3.556, 5.094], "face": "(0001)", "cells_in_the_ending": 1, "outer_planes_before_relaxing": "S, Pt at 1.2 Å, S at 2.5 Å", "on_the_relaxed_bare_face": "each element's outermost atom lies at a depth of 0.0 Å for S and 1.2 Å for Pt", "hse06_gap_eV": 1.2, "r2scan_rvv10_gap_without_spin_orbit_coupling_eV": 0.73, "spin_orbit_coupling_included": true, "bare_ionisation_energy_eV": 5.98, "bare_electron_affinity_eV": 4.78}, "film": {"formula": "GeS", "space_group": "Pnma", "lattice_lengths_A": [10.519, 3.602, 4.409], "face": "(100)", "cells_in_the_ending": 1, "outer_planes_before_relaxing": "GeS, GeS at 2.5 Å", "on_the_relaxed_bare_face": "each element's outermost atom lies at a depth of 0.0 Å for Ge and 0.3 Å for S", "note": "The lattice lengths are the unstrained crystal's, and the bare levels the strained film's.", "hse06_gap_eV": 1.69, "r2scan_rvv10_gap_without_spin_orbit_coupling_eV": 1.3, "spin_orbit_coupling_included": true, "bare_ionisation_energy_eV": 5.23, "bare_electron_affinity_eV": 3.54}, "fit": "4 cells of GeS(100) on 6 of PtS₂(0001), with [010] along [11-20], in 65.7 Å² and 170 atoms; the film is strained by +4.8% and −1.3% in the plane and −0.5% along its normal", "values": {"valence_offset_eV": 0.48, "conduction_offset_eV": 0.97, "work_of_separation_J_per_m2": 0.34, "shortest_distance_across_A": 3.14, "interface_dipole_eV": -0.27, "alignment": "staggered (type II), with the lower conduction edge in PtS₂ and the higher valence edge in GeS"}, "standard_errors": {}, "definitions": {"valence_offset_eV": "The film's valence edge less the substrate's.", "conduction_offset_eV": "The film's conduction edge less the substrate's.", "work_of_separation_J_per_m2": "The energy to part the interface into two relaxed slabs, with the film still strained.", "shortest_distance_across_A": "The shortest distance between an atom of the substrate and one of the film.", "interface_dipole_eV": "How far joining raises the film's levels against the substrate's, from where a common vacuum level puts them."}, "search": ["the learned potential PET-MAD, with D3's dispersion, relaxed 32 placings, and has a work of separation of 0.34 J/m² for this one", "PtS₂ ends, before relaxing and in one cell of its face, in S, Pt at 1.2 Å, S at 2.5 Å", "GeS ends, before relaxing and in one cell of its face, in GeS, GeS at 2.5 Å"], "other_endings": [], "bonding": "shortest distance across 3.14 Å (Ge–S, the film's atom first); contacts within 1.17 times their covalent radii and 0.7 Å of both atoms' shortest: none", "structure": {"cell_A": [[3.556, 0.0, 0.0], [0.0, 18.478, 0.0], [0.0, 0.0, 64.0]], "symbols": "S Pt S S Pt S S Pt S S Pt S S Pt S S Pt S S Pt S S Pt S S Pt S S Pt S S Pt S S Pt S S Pt S S Pt S S Pt S S Pt S S Pt S S Pt S S Pt S S Pt S S Pt S S Pt S S Pt S S Pt S S Pt S S Pt S S Pt S S Pt S S Pt S S Pt S Ge S S Ge Ge S S Ge Ge S S Ge Ge S S Ge Ge S S Ge Ge S S Ge Ge S S Ge Ge S S Ge Ge S S Ge Ge S S Ge Ge S S Ge Ge S S Ge Ge S S Ge Ge S S Ge Ge S S Ge Ge S S Ge Ge S S Ge Ge S S Ge Ge S S Ge Ge S S Ge", "substrate_atoms": 90, "positions_from_the_learned_potential_A": [[1.77, 1.02, 7.18], [3.55, 18.47, 8.42], [3.55, 2.05, 9.63], [1.78, 1.03, 12.26], [0.0, 0.0, 13.49], [-0.0, 2.05, 14.71], [1.78, 1.03, 17.36], [0.0, 0.0, 18.58], [-0.0, 2.05, 19.81], [1.78, 1.03, 22.45], [0.0, 0.0, 23.67], [-0.0, 2.05, 24.9], [1.78, 1.02, 27.59], [0.0, 18.46, 28.81], [0.0, 2.03, 30.02], [3.55, 4.1, 7.18], [1.77, 3.07, 8.42], [1.77, 5.13, 9.63], [3.56, 4.11, 12.26], [1.78, 3.08, 13.49], [1.78, 5.13, 14.71], [3.56, 4.11, 17.36], [1.78, 3.08, 18.58], [1.78, 5.13, 19.81], [3.56, 4.11, 22.45], [1.78, 3.08, 23.67], [1.78, 5.13, 24.9], [0.0, 4.09, 27.59], [1.78, 3.07, 28.81], [1.78, 5.15, 30.02], [1.77, 7.18, 7.18], [3.55, 6.15, 8.42], [3.55, 8.21, 9.63], [1.78, 7.19, 12.26], [-0.0, 6.16, 13.49], [-0.0, 8.21, 14.71], [1.78, 7.19, 17.36], [-0.0, 6.16, 18.58], [-0.0, 8.21, 19.81], [1.78, 7.19, 22.45], [-0.0, 6.16, 23.67], [-0.0, 8.21, 24.9], [1.78, 7.18, 27.55], [0.0, 6.16, 28.77], [0.0, 8.23, 29.98], [3.55, 10.26, 7.18], [1.77, 9.23, 8.42], [1.77, 11.29, 9.63], [-0.0, 10.27, 12.26], [1.78, 9.24, 13.49], [1.78, 11.29, 14.71], [-0.0, 10.27, 17.36], [1.78, 9.24, 18.58], [1.78, 11.29, 19.81], [-0.0, 10.27, 22.45], [1.78, 9.24, 23.67], [1.78, 11.29, 24.9], [0.0, 10.27, 27.54], [1.78, 9.24, 28.75], [1.78, 11.28, 30.0], [1.77, 13.34, 7.18], [3.55, 12.31, 8.42], [3.55, 14.37, 9.63], [1.78, 13.35, 12.26], [-0.0, 12.32, 13.49], [-0.0, 14.37, 14.71], [1.78, 13.35, 17.36], [-0.0, 12.32, 18.58], [-0.0, 14.37, 19.81], [1.78, 13.35, 22.45], [-0.0, 12.32, 23.67], [-0.0, 14.37, 24.9], [1.78, 13.34, 27.56], [0.0, 12.31, 28.78], [0.0, 14.36, 30.02], [3.55, 16.42, 7.18], [1.77, 15.39, 8.42], [1.77, 17.45, 9.63], [3.56, 16.42, 12.26], [1.78, 15.4, 13.49], [1.78, 17.45, 14.71], [3.56, 16.42, 17.36], [1.78, 15.4, 18.58], [1.78, 17.45, 19.81], [3.56, 16.42, 22.45], [1.78, 15.4, 23.67], [1.78, 17.45, 24.9], [0.0, 16.42, 27.58], [1.78, 15.39, 28.79], [1.78, 17.43, 30.04], [1.76, 18.4, 56.82], [3.54, 16.79, 56.49], [1.76, 0.61, 54.5], [3.54, 2.21, 54.18], [1.76, 17.24, 51.49], [3.54, 0.38, 51.19], [1.76, 2.69, 49.15], [3.54, 1.08, 48.85], [1.76, 18.35, 46.26], [3.53, 16.73, 45.95], [1.76, 0.57, 43.92], [3.54, 2.18, 43.61], [1.76, 17.24, 41.02], [3.54, 0.38, 40.72], [1.76, 2.69, 38.68], [3.54, 1.08, 38.38], [1.77, 18.38, 35.56], [3.55, 16.78, 35.23], [1.76, 0.71, 33.27], [3.54, 2.35, 33.12], [1.76, 13.78, 56.82], [3.54, 12.17, 56.49], [1.76, 14.47, 54.5], [3.54, 16.07, 54.18], [1.76, 12.62, 51.49], [3.54, 14.24, 51.19], [1.76, 16.55, 49.15], [3.54, 14.94, 48.85], [1.76, 13.73, 46.26], [3.53, 12.11, 45.95], [1.76, 14.42, 43.92], [3.54, 16.03, 43.61], [1.76, 12.62, 41.02], [3.54, 14.24, 40.72], [1.76, 16.55, 38.68], [3.54, 14.94, 38.38], [1.77, 13.76, 35.59], [3.55, 12.15, 35.33], [1.76, 14.42, 33.26], [3.55, 16.02, 32.89], [1.76, 9.16, 56.82], [3.54, 7.55, 56.49], [1.76, 9.85, 54.5], [3.54, 11.45, 54.18], [1.76, 8.0, 51.49], [3.54, 9.62, 51.19], [1.76, 11.93, 49.15], [3.54, 10.32, 48.85], [1.76, 9.11, 46.26], [3.53, 7.49, 45.95], [1.76, 9.81, 43.92], [3.54, 11.41, 43.61], [1.76, 8.0, 41.02], [3.54, 9.62, 40.72], [1.76, 11.93, 38.68], [3.54, 10.32, 38.38], [1.76, 9.15, 35.66], [3.54, 7.53, 35.43], [1.77, 9.78, 33.33], [3.55, 11.39, 32.99], [1.76, 4.54, 56.82], [3.54, 2.93, 56.49], [1.76, 5.23, 54.5], [3.54, 6.83, 54.18], [1.76, 3.38, 51.49], [3.54, 5.0, 51.19], [1.76, 7.31, 49.15], [3.54, 5.7, 48.85], [1.76, 4.49, 46.26], [3.53, 2.88, 45.95], [1.76, 5.19, 43.92], [3.54, 6.79, 43.61], [1.76, 3.38, 41.02], [3.54, 5.0, 40.72], [1.76, 7.31, 38.68], [3.54, 5.7, 38.38], [1.76, 4.45, 35.86], [3.54, 2.85, 35.55], [1.77, 5.12, 33.54], [3.55, 6.71, 33.14]], "relaxed_positions_A": [[1.77, 1.02, 7.18], [3.55, 18.47, 8.42], [3.55, 2.05, 9.63], [1.78, 1.03, 12.26], [0.0, 0.0, 13.49], [0.0, 2.05, 14.71], [1.78, 1.03, 17.36], [0.0, 0.0, 18.58], [0.0, 2.05, 19.81], [1.78, 1.03, 22.45], [0.0, 0.0, 23.67], [0.0, 2.05, 24.9], [1.78, 1.02, 27.58], [-0.0, 18.46, 28.79], [0.0, 2.03, 30.02], [3.55, 4.1, 7.18], [1.77, 3.07, 8.42], [1.77, 5.13, 9.63], [3.56, 4.11, 12.26], [1.78, 3.08, 13.49], [1.78, 5.13, 14.71], [3.56, 4.11, 17.36], [1.78, 3.08, 18.58], [1.78, 5.13, 19.81], [3.56, 4.11, 22.45], [1.78, 3.08, 23.67], [1.78, 5.13, 24.9], [0.0, 4.1, 27.58], [1.78, 3.07, 28.8], [1.78, 5.14, 30.03], [1.77, 7.18, 7.18], [3.55, 6.15, 8.42], [3.55, 8.21, 9.63], [1.78, 7.19, 12.26], [0.0, 6.16, 13.49], [0.0, 8.21, 14.71], [1.78, 7.19, 17.36], [0.0, 6.16, 18.58], [0.0, 8.21, 19.81], [1.78, 7.19, 22.45], [0.0, 6.16, 23.67], [0.0, 8.21, 24.9], [1.78, 7.18, 27.56], [0.0, 6.16, 28.78], [0.0, 8.23, 30.0], [3.55, 10.26, 7.18], [1.77, 9.23, 8.42], [1.77, 11.29, 9.63], [0.0, 10.27, 12.26], [1.78, 9.24, 13.49], [1.78, 11.29, 14.71], [0.0, 10.27, 17.36], [1.78, 9.24, 18.58], [1.78, 11.29, 19.81], [0.0, 10.27, 22.45], [1.78, 9.24, 23.67], [1.78, 11.29, 24.9], [-0.0, 10.27, 27.54], [1.78, 9.24, 28.76], [1.78, 11.29, 30.0], [1.77, 13.34, 7.18], [3.55, 12.31, 8.42], [3.55, 14.37, 9.63], [1.78, 13.35, 12.26], [0.0, 12.32, 13.49], [0.0, 14.37, 14.71], [1.78, 13.35, 17.36], [0.0, 12.32, 18.58], [0.0, 14.37, 19.81], [1.78, 13.35, 22.45], [0.0, 12.32, 23.67], [0.0, 14.37, 24.9], [1.78, 13.35, 27.56], [-0.0, 12.32, 28.77], [-0.0, 14.36, 30.02], [3.55, 16.42, 7.18], [1.77, 15.39, 8.42], [1.77, 17.45, 9.63], [3.56, 16.42, 12.26], [1.78, 15.4, 13.49], [1.78, 17.45, 14.71], [3.56, 16.42, 17.36], [1.78, 15.4, 18.58], [1.78, 17.45, 19.81], [3.56, 16.42, 22.45], [1.78, 15.4, 23.67], [1.78, 17.45, 24.9], [-0.0, 16.41, 27.57], [1.78, 15.39, 28.79], [1.78, 17.43, 30.03], [1.76, 18.46, 56.8], [3.54, 16.86, 56.46], [1.76, 0.67, 54.48], [3.54, 2.27, 54.16], [1.76, 17.31, 51.46], [3.54, 0.44, 51.17], [1.77, 2.75, 49.13], [3.55, 1.14, 48.83], [1.76, 18.41, 46.23], [3.53, 16.8, 45.92], [1.77, 0.63, 43.89], [3.54, 2.24, 43.58], [1.76, 17.31, 40.99], [3.54, 0.44, 40.7], [1.77, 2.75, 38.66], [3.55, 1.14, 38.36], [1.77, 18.38, 35.57], [3.54, 16.77, 35.25], [1.76, 0.7, 33.28], [3.54, 2.35, 33.15], [1.76, 13.84, 56.8], [3.54, 12.24, 56.46], [1.76, 14.53, 54.48], [3.54, 16.13, 54.16], [1.76, 12.69, 51.46], [3.54, 14.3, 51.17], [1.77, 16.61, 49.13], [3.55, 15.0, 48.83], [1.76, 13.79, 46.23], [3.53, 12.18, 45.92], [1.77, 14.49, 43.89], [3.54, 16.1, 43.58], [1.76, 12.69, 40.99], [3.54, 14.3, 40.7], [1.77, 16.61, 38.66], [3.55, 15.0, 38.36], [1.77, 13.76, 35.59], [3.55, 12.14, 35.32], [1.77, 14.42, 33.24], [3.54, 16.03, 32.93], [1.76, 9.22, 56.8], [3.54, 7.62, 56.46], [1.76, 9.91, 54.48], [3.54, 11.51, 54.16], [1.76, 8.07, 51.46], [3.54, 9.68, 51.17], [1.77, 11.99, 49.13], [3.55, 10.38, 48.83], [1.76, 9.17, 46.23], [3.53, 7.56, 45.92], [1.77, 9.87, 43.89], [3.54, 11.48, 43.58], [1.76, 8.07, 40.99], [3.54, 9.68, 40.7], [1.77, 11.99, 38.66], [3.55, 10.38, 38.36], [1.77, 9.15, 35.67], [3.54, 7.53, 35.44], [1.77, 9.77, 33.32], [3.54, 11.38, 33.0], [1.76, 4.6, 56.8], [3.54, 3.0, 56.46], [1.76, 5.29, 54.48], [3.54, 6.89, 54.16], [1.76, 3.45, 51.46], [3.54, 5.06, 51.17], [1.77, 7.37, 49.13], [3.55, 5.76, 48.83], [1.76, 4.55, 46.23], [3.53, 2.94, 45.92], [1.77, 5.25, 43.89], [3.54, 6.86, 43.58], [1.76, 3.45, 40.99], [3.54, 5.06, 40.7], [1.77, 7.37, 38.66], [3.55, 5.76, 38.36], [1.76, 4.45, 35.86], [3.54, 2.84, 35.53], [1.77, 5.14, 33.53], [3.54, 6.72, 33.16]], "largest_force_eV_per_A": 0.023}, "run_times": ["structure search with the learned potential PET-MAD and D3 (170 atoms): 309 s on 16 vCPUs (AMD EPYC).", "r²SCAN+rVV10 potentials and edges of a bulk crystal in our DFT code, 2 runs (3 to 8 atoms): 4 to 6 s each on 16 vCPUs (AMD EPYC, Intel Xeon).", "HSE06 band edges of a bulk crystal in our DFT code, 2 runs (3 to 8 atoms): 6 s each on 16 vCPUs (AMD EPYC, Intel Xeon).", "r²SCAN+rVV10 relaxation of a slab in our DFT code, 3 runs (80 to 170 atoms): 82 to 688 s each on 16 vCPUs (AMD EPYC, Intel Xeon).", "r²SCAN+rVV10 single point of a slab in our DFT code, 3 runs (80 to 170 atoms): 81 to 640 s each on 16 vCPUs (AMD EPYC, Intel Xeon)."]}